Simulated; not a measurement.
{"series": "Selective deposition: RuCp₂ [bis(cyclopentadienyl)ruthenium] on a layer of BuPO₃H₂ [butylphosphonic acid] on each surface", "what_changes": "the surface", "about": "These values are gathered from the members' own records, and the series may have further members that aren't given here. A pair of members is compared in the methods that have both. The methods disagree on it if two put it in opposite orders, each by more than any stated margin, and it's otherwise too close to tell if one is within that margin. Signs are counted likewise. A percentage is null where the mean size is within the margin. Agreement between methods doesn't show that they're right.", "quantities": [{"quantity": "the whole precursor's adsorption energy on the full layer, in eV", "methods_and_checks": ["Plane-wave PAW DFT on slabs in the DFT code. Learned potentials proposed the structures, r²SCAN+rVV10 converged them, and any other method is a single point on those. Energies have no zero-point terms. Each member has the fastest of its searched reactions, by transition-state theory at 250 °C and 10 Pa, so the sort can change along the series. A product can fall back until its by-product leaves, or until a further step uses it up, which is assumed to take a second. An H atom that splits off an arriving molecule on a metal is assumed not to return. The layer is one packing in a small periodic cell, on an ideal slab, and a missing molecule repeats in every cell. A real layer has a range of gaps, and boundaries and dirt, and can spread aside to make room. A co-reactant can also change it, as by hydrolysing a silane's remaining ligands. So these numbers don't say whether a real film grows. No barrier in a layer has been checked against a measurement. Forty cases on layers were searched again, from another seed and with twice the effort. In r²SCAN+rVV10, 76 bound states moved by 0.06 eV on average (5% of the binding), and three were lower by 0.2 to 0.9 eV. 126 reactions' tops moved by 0.15 eV (13% of their mean distance from the gas's level): 12 were lower by 0.2 to 1.3 eV, and 14 higher by 0.2 to 1.0. So the fastest rate at 250 °C moved over a hundredfold on 17 of 75 faces. Both searches share their potentials and their rules for sites, and can miss the same path. These are calculated steps on ideal slabs, and no forecast of whether or where a film grows, even where the methods agree. A rule that we built on such steps called 22 of 50 published cases of selective deposition rightly (44%), where always saying “no selectivity” gets 25."], "members": [{"member": "amorphous SiO₂ with 4.1 OH per nm²", "r²SCAN+rVV10": -0.81, "rev-vdW-DF2": -0.73, "optB88-vdW": -1.03, "HSE06-D3(BJ)": -0.8, "ωB97M-V": -0.92}, {"member": "methylated amorphous SiO₂ (a model of SiOCH), with 2.8 Si–CH₃ and 1.4 OH per nm²", "r²SCAN+rVV10": -0.77, "rev-vdW-DF2": -0.67, "optB88-vdW": -0.93, "HSE06-D3(BJ)": -0.85, "ωB97M-V": -0.82}]}, {"quantity": "the energy of the fastest reaction's top on the full layer, from the reactants, in eV", "methods_and_checks": ["Plane-wave PAW DFT on slabs in the DFT code. Learned potentials proposed the structures, r²SCAN+rVV10 converged them, and any other method is a single point on those. Energies have no zero-point terms. Each member has the fastest of its searched reactions, by transition-state theory at 250 °C and 10 Pa, so the sort can change along the series. A product can fall back until its by-product leaves, or until a further step uses it up, which is assumed to take a second. An H atom that splits off an arriving molecule on a metal is assumed not to return. The layer is one packing in a small periodic cell, on an ideal slab, and a missing molecule repeats in every cell. A real layer has a range of gaps, and boundaries and dirt, and can spread aside to make room. A co-reactant can also change it, as by hydrolysing a silane's remaining ligands. So these numbers don't say whether a real film grows. No barrier in a layer has been checked against a measurement. Forty cases on layers were searched again, from another seed and with twice the effort. In r²SCAN+rVV10, 76 bound states moved by 0.06 eV on average (5% of the binding), and three were lower by 0.2 to 0.9 eV. 126 reactions' tops moved by 0.15 eV (13% of their mean distance from the gas's level): 12 were lower by 0.2 to 1.3 eV, and 14 higher by 0.2 to 1.0. So the fastest rate at 250 °C moved over a hundredfold on 17 of 75 faces. Both searches share their potentials and their rules for sites, and can miss the same path. These are calculated steps on ideal slabs, and no forecast of whether or where a film grows, even where the methods agree. A rule that we built on such steps called 22 of 50 published cases of selective deposition rightly (44%), where always saying “no selectivity” gets 25."], "members": [{"member": "amorphous SiO₂ with 4.1 OH per nm²", "note": "[C₄H₉O₃P]H* + RuCp₂ → [C₄H₉O₃P]Ru(C₅H₅)* + CpH, where the inhibitor's group is in square brackets.", "r²SCAN+rVV10": 1.81, "rev-vdW-DF2": 1.99, "optB88-vdW": 1.55, "HSE06-D3(BJ)": 2.03, "ωB97M-V": 1.81}, {"member": "methylated amorphous SiO₂ (a model of SiOCH), with 2.8 Si–CH₃ and 1.4 OH per nm²", "note": "[C₄H₉O₃P]H* + RuCp₂ → [C₄H₉O₃P]Ru(C₅H₅)* + CpH, where the inhibitor's group is in square brackets.", "r²SCAN+rVV10": 1.46, "rev-vdW-DF2": 1.4, "optB88-vdW": 1.15, "HSE06-D3(BJ)": 1.6, "ωB97M-V": 1.86}]}, {"quantity": "the whole precursor's adsorption energy on the layer with one molecule missing, in eV", "methods_and_checks": ["Plane-wave PAW DFT on slabs in the DFT code. Learned potentials proposed the structures, r²SCAN+rVV10 converged them, and any other method is a single point on those. Energies have no zero-point terms. Each member has the fastest of its searched reactions, by transition-state theory at 250 °C and 10 Pa, so the sort can change along the series. A product can fall back until its by-product leaves, or until a further step uses it up, which is assumed to take a second. An H atom that splits off an arriving molecule on a metal is assumed not to return. The layer is one packing in a small periodic cell, on an ideal slab, and a missing molecule repeats in every cell. A real layer has a range of gaps, and boundaries and dirt, and can spread aside to make room. A co-reactant can also change it, as by hydrolysing a silane's remaining ligands. So these numbers don't say whether a real film grows. No barrier in a layer has been checked against a measurement. Forty cases on layers were searched again, from another seed and with twice the effort. In r²SCAN+rVV10, 76 bound states moved by 0.06 eV on average (5% of the binding), and three were lower by 0.2 to 0.9 eV. 126 reactions' tops moved by 0.15 eV (13% of their mean distance from the gas's level): 12 were lower by 0.2 to 1.3 eV, and 14 higher by 0.2 to 1.0. So the fastest rate at 250 °C moved over a hundredfold on 17 of 75 faces. Both searches share their potentials and their rules for sites, and can miss the same path. These are calculated steps on ideal slabs, and no forecast of whether or where a film grows, even where the methods agree. A rule that we built on such steps called 22 of 50 published cases of selective deposition rightly (44%), where always saying “no selectivity” gets 25."], "members": [{"member": "amorphous SiO₂ with 4.1 OH per nm²", "r²SCAN+rVV10": -0.91, "rev-vdW-DF2": -0.86, "optB88-vdW": -1.27, "HSE06-D3(BJ)": -0.98, "ωB97M-V": -1.05}]}, {"quantity": "the energy of the fastest reaction's top on the layer with one molecule missing, from the reactants, in eV", "methods_and_checks": ["Plane-wave PAW DFT on slabs in the DFT code. Learned potentials proposed the structures, r²SCAN+rVV10 converged them, and any other method is a single point on those. Energies have no zero-point terms. Each member has the fastest of its searched reactions, by transition-state theory at 250 °C and 10 Pa, so the sort can change along the series. A product can fall back until its by-product leaves, or until a further step uses it up, which is assumed to take a second. An H atom that splits off an arriving molecule on a metal is assumed not to return. The layer is one packing in a small periodic cell, on an ideal slab, and a missing molecule repeats in every cell. A real layer has a range of gaps, and boundaries and dirt, and can spread aside to make room. A co-reactant can also change it, as by hydrolysing a silane's remaining ligands. So these numbers don't say whether a real film grows. No barrier in a layer has been checked against a measurement. Forty cases on layers were searched again, from another seed and with twice the effort. In r²SCAN+rVV10, 76 bound states moved by 0.06 eV on average (5% of the binding), and three were lower by 0.2 to 0.9 eV. 126 reactions' tops moved by 0.15 eV (13% of their mean distance from the gas's level): 12 were lower by 0.2 to 1.3 eV, and 14 higher by 0.2 to 1.0. So the fastest rate at 250 °C moved over a hundredfold on 17 of 75 faces. Both searches share their potentials and their rules for sites, and can miss the same path. These are calculated steps on ideal slabs, and no forecast of whether or where a film grows, even where the methods agree. A rule that we built on such steps called 22 of 50 published cases of selective deposition rightly (44%), where always saying “no selectivity” gets 25."], "members": [{"member": "amorphous SiO₂ with 4.1 OH per nm²", "note": "[C₄H₉O₃P]H* + RuCp₂ → [C₄H₉O₃P]Ru(C₅H₅)* + CpH, where the inhibitor's group is in square brackets.", "r²SCAN+rVV10": 1.26, "rev-vdW-DF2": 1.34, "optB88-vdW": 0.8, "HSE06-D3(BJ)": 1.43, "ωB97M-V": 1.41}]}]}